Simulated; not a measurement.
{"material": "Pa-3 RuS₂(100) on P4mm PbTiO₃(100)", "family": "junctions of semiconductors and insulators", "design": {"substrate": "PbTiO3", "film": "RuS2", "fit": 1}, "method": "One abrupt interface between two stoichiometric slabs in vacuum, at 0 K, with the film strained to the substrate. Indices are on the axes of each space group's standard setting. Each crystal was relaxed beforehand in r²SCAN+rVV10 in VASP. The learned potential PET-MAD ranked its faces and endings, and with D3 chose the arrangement, and but for magnetic metals and some other magnets set the film's thinning and inner displacements and each slab's far face, which DFT holds as they are. r²SCAN+rVV10 in our DFT code (PAW, 480 eV, dipole correction) relaxed up to 6 Å on each side of the interface, and the same atoms of each slab alone, for up to three pairs of endings. The values are those of the pair with the highest work of separation less the cost of its two cuts, which is the potential's less what the bare slabs gain in DFT. Band edges are those of the unstrained bulk crystals in HSE06, plus any spin–orbit shift from r²SCAN in VASP, lined up by the atoms' potentials in each slab's middle, and followed to the interface along any field there.", "check_against_measurements": {"summary": "The valence offsets were compared with published measurements on 103 pairs, whatever face was measured, and the conduction offsets on 40, many of them derived from measured gaps. They were 0.91 and 0.93 eV off (root mean square). Half of the valence offsets were within 0.38 eV, but 19 missed by over 1 eV, and the worst by 3.9 eV. Sorted afterwards, those with a face that is said to be made neutral by a partly filled plane, or with a warning of a field, did no better than predicting no change, and those with a gap of over 6 eV were about 1.2 eV off. The work and the dipole are unchecked. About a fifth of the library was added after this comparison: most of its magnets, ordered alloys and semimetals, every crystal of over 24 atoms, and those with Pr, Nd or a noble gas.", "properties": {"valence offset": {"bar": "missed, with a mean error in a change of 0.92 eV, against a bar of 0.35 and 1.76 for predicting no change", "least_change_taken_as_resolved": "0.95 eV"}, "conduction offset": {"bar": "missed, with a mean error in a change of 0.70 eV, against a bar of 0.35 and 1.42 for predicting no change", "least_change_taken_as_resolved": "0.95 eV"}}}, "warnings": ["Nothing tests how far the two crystals would react in time, or whether this interface could be grown. Other faces, endings or oxygen contents can give very different values."], "substrate": {"formula": "PbTiO3", "space_group": "P4mm", "lattice_lengths_A": [3.895, 3.895, 4.133], "face": "(100)", "cells_in_the_ending": 1, "outer_planes_before_relaxing": "TiO₂, PbO at 1.9 Å", "on_the_relaxed_bare_face": "each element's outermost atom lies at a depth of 0.0 Å for O, 0.2 Å for Ti and 1.8 Å for Pb", "hse06_gap_eV": 2.86, "r2scan_rvv10_gap_without_spin_orbit_coupling_eV": 2.0, "spin_orbit_coupling_included": true, "bare_ionisation_energy_eV": 6.13, "bare_electron_affinity_eV": 3.27}, "film": {"formula": "RuS2", "space_group": "Pa-3", "lattice_lengths_A": [5.618, 5.618, 5.618], "face": "(100)", "cells_in_the_ending": 1, "outer_planes_before_relaxing": "S₂, Ru₂ at 0.6 Å, S₂ at 1.3 Å, S₂ at 2.8 Å", "on_the_relaxed_bare_face": "each element's outermost atom lies at a depth of 0.0 Å for S and 0.7 Å for Ru", "note": "The lattice lengths are the unstrained crystal's, and the bare levels the strained film's.", "hse06_gap_eV": 1.75, "r2scan_rvv10_gap_without_spin_orbit_coupling_eV": 0.89, "spin_orbit_coupling_included": true, "bare_ionisation_energy_eV": 6.12, "bare_electron_affinity_eV": 4.37}, "fit": "1 cell of RuS₂(100) on 2 of PbTiO₃(100), with [001] along [011], in 32.2 Å² and 98 atoms; the film is strained by +4.0% and −1.9% in the plane and −0.2% along its normal", "values": {"valence_offset_eV": -0.48, "conduction_offset_eV": -1.59, "work_of_separation_J_per_m2": 0.99, "shortest_distance_across_A": 2.55, "interface_dipole_eV": -0.49, "alignment": "staggered (type II), with the lower conduction edge in RuS₂ and the higher valence edge in PbTiO₃"}, "standard_errors": {}, "definitions": {"valence_offset_eV": "The film's valence edge less the substrate's.", "conduction_offset_eV": "The film's conduction edge less the substrate's.", "work_of_separation_J_per_m2": "The energy to part the interface into two relaxed slabs, with the film still strained.", "shortest_distance_across_A": "The shortest distance between an atom of the substrate and one of the film.", "interface_dipole_eV": "How far joining raises the film's levels against the substrate's, from where a common vacuum level puts them."}, "search": ["the learned potential PET-MAD, with D3's dispersion, relaxed 32 placings of 2 pairs of endings, and has a work of separation of 1.01 J/m² for this one", "PbTiO₃ ends, before relaxing and in one cell of its face, in TiO₂, PbO at 1.9 Å", "RuS₂ ends, before relaxing and in one cell of its face, in S₂, Ru₂ at 0.6 Å, S₂ at 1.3 Å, S₂ at 2.8 Å"], "other_endings": ["in the same DFT with PbTiO₃ ending in PbO, TiO₂ at 1.9 Å, which ranks 0.52 J/m² behind: valence offset −0.97 eV, conduction offset −2.07 eV, dipole −0.02 eV and work of separation 0.47 J/m², with a bare ionisation energy of 5.17 eV for PbTiO₃ and S–Pb nearest across (its joined cell's furthest atom, of Pb, moved 0.18 Å)"], "bonding": "shortest distance across 2.55 Å (S–Ti, the film's atom first); contacts within 1.17 times their covalent radii and 0.7 Å of both atoms' shortest: S–Ti 6.2 per nm² at 2.55–2.57 Å", "structure": {"cell_A": [[3.895, 4.133, 0.0], [-3.895, 4.133, 0.0], [0.0, 0.0, 53.76]], "symbols": "Pb O Ti O O Pb O Ti O O Pb O Ti O O Pb O Ti O O Pb O Ti O O Pb O Ti O O Pb O Ti O O Pb O Ti O O Pb O Ti O O Pb O Ti O O S S Ru Ru S S S S Ru Ru S S S S Ru Ru S S S S Ru Ru S S S S Ru Ru S S S S Ru Ru S S S S Ru Ru S S S S Ru Ru S S", "substrate_atoms": 50, "positions_from_the_learned_potential_A": [[0.01, 8.09, 6.53], [1.95, 2.58, 6.52], [1.95, 2.21, 8.37], [-1.95, 4.57, 8.38], [-0.0, 2.58, 8.4], [0.01, 8.25, 10.4], [1.94, 2.56, 10.37], [1.95, 2.23, 12.31], [-1.95, 4.58, 12.31], [0.0, 2.54, 12.31], [-0.0, 0.02, 14.26], [1.95, 2.54, 14.26], [1.95, 2.23, 16.2], [-1.95, 4.58, 16.2], [0.0, 2.54, 16.2], [-0.0, 0.02, 18.15], [1.95, 2.54, 18.15], [1.94, 2.23, 20.09], [-1.95, 4.6, 20.1], [-0.0, 2.55, 20.04], [-0.02, 0.03, 22.15], [1.89, 2.56, 22.03], [1.89, 2.21, 23.88], [-2.0, 4.57, 23.84], [0.03, 2.55, 24.08], [0.01, 3.96, 6.53], [-1.95, 2.58, 6.52], [-1.94, 2.21, 8.37], [1.94, 4.57, 8.38], [-0.0, 6.71, 8.4], [0.01, 4.12, 10.4], [-1.95, 2.56, 10.37], [-1.95, 2.23, 12.31], [1.95, 4.58, 12.31], [-0.0, 6.68, 12.31], [-0.0, 4.15, 14.26], [-1.95, 2.54, 14.26], [-1.95, 2.23, 16.2], [1.95, 4.58, 16.2], [-0.0, 6.68, 16.2], [-0.0, 4.15, 18.15], [-1.95, 2.54, 18.15], [-1.94, 2.22, 20.09], [1.95, 4.58, 20.05], [0.0, 6.68, 20.11], [-0.04, 4.19, 22.17], [-1.87, 2.48, 22.04], [-1.98, 2.21, 23.91], [2.01, 4.59, 24.04], [0.01, 6.57, 23.86], [0.65, 4.2, 47.21], [-0.26, 1.01, 47.24], [1.63, 2.15, 46.53], [1.69, 6.2, 46.54], [-1.15, 4.2, 46.06], [-0.26, 7.43, 46.05], [1.7, 5.39, 44.48], [0.83, 2.17, 44.47], [3.67, 4.26, 43.85], [-0.22, 4.24, 43.84], [-2.17, 3.11, 43.21], [-1.27, 6.31, 43.22], [0.66, 4.25, 41.67], [-0.22, 1.03, 41.67], [1.72, 2.19, 41.05], [1.73, 6.32, 41.05], [-1.11, 4.26, 40.42], [-0.23, 7.47, 40.41], [1.72, 5.41, 38.87], [0.84, 2.2, 38.86], [3.67, 4.25, 38.24], [-0.23, 4.26, 38.24], [-2.17, 3.1, 37.61], [-1.29, 6.31, 37.62], [0.66, 4.25, 36.06], [-0.22, 1.03, 36.07], [1.72, 2.19, 35.44], [1.73, 6.32, 35.44], [-1.11, 4.26, 34.82], [-0.23, 7.47, 34.81], [1.72, 5.41, 33.27], [0.84, 2.2, 33.25], [3.67, 4.25, 32.63], [-0.23, 4.26, 32.63], [-2.17, 3.1, 32.0], [-1.29, 6.31, 32.01], [0.67, 4.25, 30.47], [-0.22, 1.05, 30.47], [1.73, 2.18, 29.84], [1.72, 6.33, 29.83], [-1.11, 4.25, 29.2], [-0.23, 7.46, 29.18], [1.68, 5.34, 27.62], [0.78, 2.15, 27.62], [3.62, 4.14, 27.09], [-0.32, 4.21, 27.11], [-2.2, 3.08, 26.42], [-1.32, 6.3, 26.45]], "relaxed_positions_A": [[0.01, 8.09, 6.53], [1.95, 2.58, 6.52], [1.95, 2.21, 8.37], [-1.95, 4.57, 8.38], [-0.0, 2.58, 8.4], [0.01, 8.25, 10.4], [1.94, 2.56, 10.37], [1.95, 2.23, 12.31], [-1.95, 4.58, 12.31], [0.0, 2.54, 12.31], [0.0, 0.02, 14.26], [1.95, 2.54, 14.26], [1.95, 2.23, 16.2], [-1.95, 4.58, 16.2], [0.0, 2.54, 16.2], [0.0, 0.02, 18.15], [1.95, 2.54, 18.15], [1.93, 2.25, 20.08], [-1.95, 4.6, 20.15], [0.0, 2.55, 20.04], [-0.0, 0.02, 22.13], [1.86, 2.62, 22.04], [1.89, 2.25, 23.88], [-2.07, 4.61, 23.83], [0.04, 2.69, 24.18], [0.01, 3.96, 6.53], [-1.95, 2.58, 6.52], [-1.94, 2.21, 8.37], [1.94, 4.57, 8.38], [-0.0, 6.71, 8.4], [0.01, 4.12, 10.4], [-1.95, 2.56, 10.37], [-1.95, 2.23, 12.31], [1.95, 4.58, 12.31], [0.0, 6.68, 12.31], [0.0, 4.15, 14.26], [-1.95, 2.54, 14.26], [-1.95, 2.23, 16.2], [1.95, 4.58, 16.2], [0.0, 6.68, 16.2], [0.0, 4.15, 18.15], [-1.95, 2.54, 18.15], [-1.94, 2.21, 20.07], [1.96, 4.58, 20.05], [0.01, 6.66, 20.14], [-0.06, 4.23, 22.14], [-1.81, 2.45, 22.06], [-1.93, 2.21, 23.92], [2.17, 4.62, 24.2], [0.03, 6.49, 23.83], [0.57, 4.19, 47.03], [-0.33, 0.99, 47.06], [1.56, 2.13, 46.35], [1.61, 6.19, 46.36], [-1.23, 4.19, 45.88], [-0.34, 7.41, 45.87], [1.63, 5.37, 44.3], [0.75, 2.16, 44.29], [3.59, 4.25, 43.67], [-0.29, 4.23, 43.66], [-2.25, 3.09, 43.03], [-1.35, 6.29, 43.04], [0.58, 4.23, 41.49], [-0.3, 1.02, 41.5], [1.65, 2.17, 40.87], [1.65, 6.3, 40.87], [-1.19, 4.24, 40.24], [-0.31, 7.46, 40.23], [1.64, 5.39, 38.69], [0.76, 2.18, 38.68], [3.59, 4.24, 38.06], [-0.3, 4.24, 38.06], [-2.25, 3.08, 37.43], [-1.37, 6.3, 37.44], [0.58, 4.23, 35.88], [-0.3, 1.02, 35.89], [1.65, 2.17, 35.26], [1.65, 6.3, 35.26], [-1.19, 4.24, 34.64], [-0.31, 7.46, 34.63], [1.64, 5.39, 33.09], [0.76, 2.18, 33.08], [3.59, 4.24, 32.45], [-0.3, 4.24, 32.45], [-2.25, 3.08, 31.83], [-1.37, 6.3, 31.83], [0.59, 4.23, 30.28], [-0.31, 1.02, 30.3], [1.63, 2.16, 29.66], [1.64, 6.3, 29.66], [-1.2, 4.23, 29.03], [-0.32, 7.44, 29.01], [1.59, 5.33, 27.48], [0.69, 2.12, 27.47], [3.52, 4.13, 26.93], [-0.39, 4.18, 26.95], [-2.29, 3.07, 26.32], [-1.38, 6.26, 26.35]], "largest_force_eV_per_A": 0.056}, "run_times": ["structure search with the learned potential PET-MAD and D3 (98 atoms): 263 s on 16 vCPUs (AMD EPYC).", "r²SCAN+rVV10 potentials and edges of a bulk crystal in our DFT code, 2 runs (5 to 12 atoms): 4 to 5 s each on 16 vCPUs (AMD EPYC).", "HSE06 band edges of a bulk crystal in our DFT code, 2 runs (5 to 12 atoms): 9 to 10 s each on 16 vCPUs (AMD EPYC).", "r²SCAN+rVV10 relaxation of a slab in our DFT code, 5 runs (48 to 98 atoms): 34 to 976 s each on 16 vCPUs (AMD EPYC, Intel Xeon).", "r²SCAN+rVV10 single point of a slab in our DFT code, 5 runs (48 to 98 atoms): 17 to 141 s each on 16 vCPUs (AMD EPYC)."]}